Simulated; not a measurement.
{"formula": "YCu2Ga5", "space_group": "Immm", "property": "Bader charges", "method": {"name": "r²SCAN, with Bader's analysis of the density", "program": "our DFT code", "known_error": "In our tests on over 100 crystals, our DFT code's and VASP's mean charges of an element differed by 0.01 e in the median, and by about 0.3 e at most, in perchlorates, where our DFT code's match a calculation with all the electrons."}, "notes": ["Sites are numbered by element in the order of the structure's list, and are given only where an element's atoms differ by 0.05 e or more.", "A Bader charge is not an oxidation state: in a salt it's usually smaller, and in an alloy it also counts how the atoms share the space.", "Our own script averages the atoms' charges, and gives any maximum of the density on a bond between two like atoms of a non-metal or metalloid to those atoms.", "Electrons between the atoms, as in an electride, count as an atom's unless the density has a maximum there."], "values": {"mean_charges_e": {"Y": 1.7, "Cu": -0.56, "Ga": -0.11}, "charges_of_unlike_sites_e": {"Ga1": -0.16, "Ga2": -0.1}, "mean_basin_volumes_Å3": {"Y": 16.9, "Cu": 15.4, "Ga": 17.1}}, "structure": {"cell": {"a": 3.931, "b": 7.014, "c": 9.65}, "sites": [["Y", "2a", 0, 0, 0], ["Cu", "4j", 0.5, 0, 0.249], ["Ga", "2d", 0.5, 0, 0.5], ["Ga", "8l", 0, 0.191, 0.3532]], "relaxed_in": "r²SCAN", "starting_structure": "a guess, made by putting other elements into a known structure and scaling its cell"}, "ground_state": {"method": "r²SCAN", "program": "our DFT code", "energy_above_hull_meV_per_atom": 73, "magnetic_order": "none"}, "run_times": {"this_property": ["Our DFT code, r²SCAN single point with Bader charges (8 atoms, 675 k-points): 39 s on 4 vCPUs (AMD EPYC)."]}}